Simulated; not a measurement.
{"formula": "PbTc2O6", "space_group": "R-3m", "property": "plasma frequency and Fermi velocity", "method": {"name": "r²SCAN", "program": "The DFT code and BoltzTraP2 26.3.1", "known_error": "In our tests on 28 metals, its plasma frequencies missed the measured ones by 13% in the median and were mostly too high, most of all in the magnets Fe and FeSn, at 1.7 and 2.6 times the measured."}, "notes": ["BoltzTraP2 interpolated the bands from 226 irreducible k-points. The sums over the Fermi surface are at 300 K, without spin–orbit coupling. The plasma frequency is Drude's, unscreened. All electrons are taken to have one mean free path λ, which isn't calculated. Correlations that make electrons heavier are left out.", "These are the figures of the magnetic order that is given, and can change much with that order.", "The remaining notes are on the crystal's structure and ground state.", "Without a U, r²SCAN can turn an insulating oxide or halide with moments into a metal.", "r²SCAN can give a metal moments that are too large, or that the real one lacks, and can choose the wrong order."], "caution": "Some of these results are doubtful; see the notes after them.", "values": {"plasma_frequency_eV": 2.88, "rms_fermi_velocity_1e5_m_per_s": 4.75, "resistivity_times_mean_free_path_1e-16_ohm_m2": 29.0, "lowest_plasma_frequency_eV": 0.74, "highest_plasma_frequency_eV": 4.87, "resistivity_times_mean_free_path_along_best_axis_1e-16_ohm_m2": 10.4, "resistivity_times_mean_free_path_along_worst_axis_1e-16_ohm_m2": 297}, "structure": {"cell": {"a": 10.37, "c": 11.059}, "sites": [["Pb", "3a", 0, 0, 0], ["Pb", "6c", 0, 0, 0.3293], ["Tc", "18g", 0.3495, 0, 0.5], ["O", "18f", 0.2908, 0, 0], ["O", "18h", 0.0954, 0.9046, 0.811], ["O", "18h", 0.1511, 0.8489, 0.4747]], "relaxed_in": "r²SCAN", "starting_structure": "a guess, made by putting other elements into another crystal's structure, and relaxing or resizing it with learned potentials"}, "ground_state": {"method": "r²SCAN", "program": "dft", "energy_above_hull_meV_per_atom": 10, "magnetic_order": "antiferromagnetic"}, "notes_on_the_results": {"notes": ["The plasma frequency is 0.74 eV in the ab plane and 4.87 along c, with a root mean square of 2.88. On their own k-mesh, these sums have 0.18 states per eV and atom at the Fermi level.", "The resistivity times λ is 297 × 10⁻¹⁶ Ω m² in the ab plane and 10.4 along c, with a harmonic mean of 29.0.", "Its free electrons move almost only along one direction. Such a metal often opens a gap by a Peierls distortion, which needs a larger cell or less symmetry than the relaxation allows."]}, "run_times": {"this_property": ["r²SCAN single point with band energies, 5 runs (27 atoms, 275 k-points, spin-polarised): from 88 s (bands at 88 k-points) to 5.8 min (bands at 320 k-points) on 16 vCPUs (Intel Xeon), summing to 17 min.", "BoltzTraP2, band interpolation and Boltzmann transport, 3 runs (27 atoms, 12 bands): from 3 s (38 irreducible k-points) to 5 s (226 irreducible k-points) on 4 vCPUs (AMD EPYC), summing to 11 s.", "Together these used 4.6 vCPU-hours."]}}